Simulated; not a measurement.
{"series": "Pairs of a vacancy of Ge with a defect on a site of Ge in rutile GeO2, at the charge -2", "what_changes": "the partner", "about": "These values are gathered from the members' own records, and the series may have further members that aren't given here. A pair of members is compared in the methods that have both. The methods disagree on it if two put it in opposite orders, each by more than any stated margin, and it's otherwise too close to tell if one is within that margin. Signs are counted likewise. A percentage is null where the mean size is within the margin. Agreement between methods doesn't show that they're right.", "quantities": [{"quantity": "the relaxation volume with the Fermi level tied to the valence band's edge, in Å³", "methods_and_checks": ["Plane-wave PAW DFT, from supercells' stresses, with each method on its own lattice. Against measurements, and as a share of their mean size, HSE06 missed the volumes of 12 dopants in Si, Ge, GaAs and diamond by 20% on average, the pressure shifts of 16 levels in Si, Ge, GaAs and InP by 19%, and the traceless dipoles of 6 defects in Si and diamond by 26%, with every clear sign right. Most of those levels' shifts are largely the band's own. No other host was checked, and so no oxide or nitride."], "members": [{"member": "As on a site of Ge", "HSE06": 5.0, "DD-r²SCAN": 4.3, "HSEsol": 4.2}, {"member": "Sb on a site of Ge", "HSE06": 12.5, "DD-r²SCAN": 11.8, "HSEsol": 11.6}, {"member": "Si on a site of Ge", "HSE06": 2.8, "DD-r²SCAN": 2.4, "r²SCAN": 0.7}], "agreement": {"margin": 0.7, "all methods": {"on_each_member's_sign": {"agree": 2, "disagree": 0, "too_close_to_tell": 1}, "on_each_pair's_order": {"agree": 3, "disagree": 0}}, "DD-r²SCAN against HSE06": {"on_each_member's_sign": {"agree": 3, "disagree": 0}, "on_each_pair's_order": {"agree": 3, "disagree": 0}, "mean_difference": -0.6, "mean_absolute_difference_as_percent_of_the_mean_size": 8.9, "mean_absolute_difference_in_changes_between_members_as_percent_of_their_mean_size": 3.1}, "HSEsol against HSE06": {"on_each_member's_sign": {"agree": 2, "disagree": 0}, "on_each_pair's_order": {"agree": 1, "disagree": 0}, "mean_difference": -0.85, "mean_absolute_difference_as_percent_of_the_mean_size": 9.7, "mean_absolute_difference_in_changes_between_members_as_percent_of_their_mean_size": 1.3}}}]}